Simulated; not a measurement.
{"series": "O replaced by 2 F (1 for each (1×1) cell), on bare (110) faces of the class: oxide", "what_changes": "the material, and with it the slab's cell and thickness", "about": "These values are gathered from the members' own records, and the series may have further members that aren't given here. A pair of members is compared in the methods that have both. The methods disagree on it if two put it in opposite orders, each by more than any stated margin, and it's otherwise too close to tell if one is within that margin. Signs are counted likewise. A percentage is null where the mean size is within the margin. Agreement between methods doesn't show that they're right.", "quantities": [{"quantity": "the mean energy of O(surface) + 2 HF(g) → 2 F(surface) + H₂O(g), in eV", "methods_and_checks": ["r²SCAN+rVV10, on the lowest structures that a search on learned potentials and DFT's relaxations found. A mean or a change counts from the starting surface. RPBE, rev-vdW-DF2 and HSE06 are single points on the r²SCAN+rVV10 structures and lattice, and of those only rev-vdW-DF2 has dispersion. The cell keeps the untreated lattice, so a modified layer can be strained. Energies have no zero-point, thermal or spin–orbit terms, and none is a barrier. These values haven't been checked against measurements."], "members": [{"member": "bare rutile GeO₂(110), at 5.6 per nm²", "note": "The added atoms lie on the surface, and break none of its back bonds.", "r²SCAN+rVV10": -1.29, "RPBE": -0.58, "rev-vdW-DF2": -0.95, "HSE06": -0.96}, {"member": "bare rutile SnO₂(110), at 4.7 per nm²", "note": "The added atoms lie on the surface, and break none of its back bonds.", "r²SCAN+rVV10": -1.85, "RPBE": -1.17, "rev-vdW-DF2": -1.47, "HSE06": -1.54}, {"member": "bare rutile TiO₂(110), at 5.2 per nm²", "note": "Back bonds broken in the cell, besides those of the atoms that were exchanged: 0. Added atoms that lie beneath a neighbour: 2.", "r²SCAN+rVV10": -1.56, "RPBE": -1.03, "rev-vdW-DF2": -1.33, "HSE06": -1.27}], "agreement": {"margin": 0.03, "all methods": {"on_each_member's_sign": {"agree": 3, "disagree": 0}, "on_each_pair's_order": {"agree": 3, "disagree": 0}}, "RPBE against r²SCAN+rVV10": {"on_each_member's_sign": {"agree": 3, "disagree": 0}, "on_each_pair's_order": {"agree": 3, "disagree": 0}, "mean_difference": 0.64, "mean_absolute_difference_as_percent_of_the_mean_size": 40.9, "mean_absolute_difference_in_changes_between_members_as_percent_of_their_mean_size": 32.1}, "rev-vdW-DF2 against r²SCAN+rVV10": {"on_each_member's_sign": {"agree": 3, "disagree": 0}, "on_each_pair's_order": {"agree": 3, "disagree": 0}, "mean_difference": 0.317, "mean_absolute_difference_as_percent_of_the_mean_size": 20.2, "mean_absolute_difference_in_changes_between_members_as_percent_of_their_mean_size": 26.8}, "HSE06 against r²SCAN+rVV10": {"on_each_member's_sign": {"agree": 3, "disagree": 0}, "on_each_pair's_order": {"agree": 3, "disagree": 0}, "mean_difference": 0.31, "mean_absolute_difference_as_percent_of_the_mean_size": 19.8, "mean_absolute_difference_in_changes_between_members_as_percent_of_their_mean_size": 7.1}}}, {"quantity": "the rise of the vacuum level over the slab's inside, in eV", "methods_and_checks": [{"for": ["bare rutile GeO₂(110), at 5.6 per nm²", "bare rutile SnO₂(110), at 4.7 per nm²"], "about": "r²SCAN+rVV10, on the lowest structures that a search on learned potentials and DFT's relaxations found. A mean or a change counts from the starting surface. RPBE, rev-vdW-DF2 and HSE06 are single points on the r²SCAN+rVV10 structures and lattice, and of those only rev-vdW-DF2 has dispersion. The cell keeps the untreated lattice, so a modified layer can be strained. Energies have no zero-point, thermal or spin–orbit terms, and none is a barrier. These values haven't been checked against measurements."}, {"for": ["bare rutile TiO₂(110), at 5.2 per nm²"], "about": "r²SCAN+rVV10, on the lowest structures that a search on learned potentials and DFT's relaxations found. A mean or a change counts from the starting surface. RPBE, rev-vdW-DF2 and HSE06 are single points on the r²SCAN+rVV10 structures and lattice, and of those only rev-vdW-DF2 has dispersion. The cell keeps the untreated lattice, so a modified layer can be strained. Energies have no zero-point, thermal or spin–orbit terms, and none is a barrier. These values haven't been checked against measurements. A rebuilt layer's shift of levels depends on the structure that its search ended in, which all the methods share. In 76 such layers a second search moved it by a mean 22% (0.24 eV) in r²SCAN+rVV10, and by up to 2 eV, with a change of sign. It moved 78 plain overlayers' shifts by a mean 4%, and seven of those by 0.05 to 0.5 eV."}], "members": [{"member": "bare rutile GeO₂(110), at 5.6 per nm²", "r²SCAN+rVV10": 1.34, "RPBE": 1.36, "rev-vdW-DF2": 1.32, "HSE06": 1.42}, {"member": "bare rutile SnO₂(110), at 4.7 per nm²", "r²SCAN+rVV10": 1.6, "RPBE": 1.65, "rev-vdW-DF2": 1.61, "HSE06": 1.67}, {"member": "bare rutile TiO₂(110), at 5.2 per nm²", "r²SCAN+rVV10": 1.73, "RPBE": 1.67, "rev-vdW-DF2": 1.61, "HSE06": 1.88}], "agreement": {"margin": 0.03, "all methods": {"on_each_member's_sign": {"agree": 3, "disagree": 0}, "on_each_pair's_order": {"agree": 2, "disagree": 0, "too_close_to_tell": 1}}, "RPBE against r²SCAN+rVV10": {"on_each_member's_sign": {"agree": 3, "disagree": 0}, "on_each_pair's_order": {"agree": 2, "disagree": 0, "too_close_to_tell": 1}, "mean_difference": 0.00333, "mean_absolute_difference_as_percent_of_the_mean_size": 2.8, "mean_absolute_difference_in_changes_between_members_as_percent_of_their_mean_size": 28.2}, "rev-vdW-DF2 against r²SCAN+rVV10": {"on_each_member's_sign": {"agree": 3, "disagree": 0}, "on_each_pair's_order": {"agree": 2, "disagree": 0, "too_close_to_tell": 1}, "mean_difference": -0.0433, "mean_absolute_difference_as_percent_of_the_mean_size": 3.2, "mean_absolute_difference_in_changes_between_members_as_percent_of_their_mean_size": 33.3}, "HSE06 against r²SCAN+rVV10": {"on_each_member's_sign": {"agree": 3, "disagree": 0}, "on_each_pair's_order": {"agree": 3, "disagree": 0}, "mean_difference": 0.1, "mean_absolute_difference_as_percent_of_the_mean_size": 6.4, "mean_absolute_difference_in_changes_between_members_as_percent_of_their_mean_size": 20.5}}}]}